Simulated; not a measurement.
{"series": "Interstitials at the I2 stacking fault on (0 0 0 1) in hcp Hf", "what_changes": "the guest", "about": "These values are gathered from the members' own records, and the series may have further members that aren't given here. A pair of members is compared in the methods that have both. The methods disagree on it if two put it in opposite orders, each by more than any stated margin, and it's otherwise too close to tell if one is within that margin. Signs are counted likewise. A percentage is null where the mean size is within the margin. Agreement between methods doesn't show that they're right.", "quantities": [{"quantity": "the segregation energy on the lowest site found in the fault's own layers, in eV", "methods_and_checks": ["Each energy is against a site far from the fault, and is negative where the fault binds the guest. r²SCAN relaxed a member in the DFT code, with plane waves and PAW, and any other functional is a single point on that structure, scaled to its own volume but for HSE06 and TASK. These segregation energies haven't been checked against measurements."], "members": [{"member": "interstitial H", "r2SCAN": -0.344, "PBEsol": -0.292, "RPBE": -0.307}, {"member": "interstitial He", "r2SCAN": -0.376, "PBEsol": -0.304, "RPBE": -0.324}, {"member": "interstitial B", "r2SCAN": -0.532, "PBEsol": -0.442, "RPBE": -0.454}, {"member": "interstitial C", "r2SCAN": -0.119, "PBEsol": -0.106, "RPBE": -0.09}, {"member": "interstitial N", "r2SCAN": -0.005, "PBEsol": -0.036, "RPBE": -0.006}, {"member": "interstitial O", "r2SCAN": -0.032, "PBEsol": -0.083, "RPBE": -0.044}, {"member": "interstitial F", "r2SCAN": -0.161, "PBEsol": -0.205, "RPBE": -0.167}], "agreement": {"margin": 0.01, "all methods": {"on_each_member's_sign": {"agree": 6, "disagree": 0, "too_close_to_tell": 1}, "on_each_pair's_order": {"agree": 21, "disagree": 0}}, "PBEsol against r2SCAN": {"on_each_member's_sign": {"agree": 6, "disagree": 0, "too_close_to_tell": 1}, "on_each_pair's_order": {"agree": 21, "disagree": 0}, "mean_difference": 0.0144, "mean_absolute_difference_as_percent_of_the_mean_size": 22.5, "mean_absolute_difference_in_changes_between_members_as_percent_of_their_mean_size": 29.6}, "RPBE against r2SCAN": {"on_each_member's_sign": {"agree": 6, "disagree": 0, "too_close_to_tell": 1}, "on_each_pair's_order": {"agree": 21, "disagree": 0}, "mean_difference": 0.0253, "mean_absolute_difference_as_percent_of_the_mean_size": 13.7, "mean_absolute_difference_in_changes_between_members_as_percent_of_their_mean_size": 17.0}}}]}